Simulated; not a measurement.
{"series": "Diffusion of Ti along the Σ9 (221)[1-10] symmetric tilt boundary of metals", "what_changes": "the host", "about": "These values are gathered from the members' own records, and the series may have further members that aren't given here. A pair of members is compared in the methods that have both. The methods disagree on it if two put it in opposite orders, each by more than any stated margin, and it's otherwise too close to tell if one is within that margin. Signs are counted likewise. A percentage is null where the mean size is within the margin. Agreement between methods doesn't show that they're right.", "quantities": [{"quantity": "activation energy in the easiest direction, in eV", "methods_and_checks": [{"for": ["Al (fcc)", "Cu (fcc)", "Mo (bcc)", "Rh (fcc)", "Ir (fcc)"], "about": "r²SCAN forms and saddles in the DFT code, from a learned potential's search, with the other methods as single points on those structures, scaled to their own lattices. They're at 0 K, with one defect in a small periodic cell. Each activation energy counts from the lowest state in its own cell, so a boundary that binds the mover can have a higher one than the crystal and still carry more. H, B, C, N and O were made to travel only as interstitials. This sort missed its lab check, of activation energies in metals. Differences between guests in one metal were off by 0.41 eV, or 148% of their measured size. Differences between metals' self-diffusion were off by 0.50 eV, or 54% of their measured size. Most guests' measurements are of the triple product, which includes segregation, and were compared with the route's top over the guest in the perfect crystal. The median of three of our higher-energy boundaries stood for a polycrystal. Each was taken in its easiest direction, though a real polycrystal needs the harder ones too."}, {"for": ["Pt (fcc)"], "about": "Each activation energy counts from the lowest state in its own cell, so a boundary that binds the mover can have a higher one than the crystal and still carry more. H, B, C, N and O were made to travel only as interstitials. This sort missed its lab check, of activation energies in metals. Differences between guests in one metal were off by 0.41 eV, or 148% of their measured size. Differences between metals' self-diffusion were off by 0.50 eV, or 54% of their measured size. Most guests' measurements are of the triple product, which includes segregation, and were compared with the route's top over the guest in the perfect crystal. The median of three of our higher-energy boundaries stood for a polycrystal. Each was taken in its easiest direction, though a real polycrystal needs the harder ones too."}], "members": [{"member": "Al (fcc)", "r²SCAN": 1.55, "PBEsol": 1.24, "RPBE": 1.18}, {"member": "Cu (fcc)", "r²SCAN": 1.04, "PBEsol": 1.09, "RPBE": 0.93}, {"member": "Mo (bcc)", "r²SCAN": 2.2, "PBEsol": 2.04, "RPBE": 1.96}, {"member": "Rh (fcc)", "r²SCAN": 2.28, "PBEsol": 2.37, "RPBE": 2.05}, {"member": "Ir (fcc)", "r²SCAN": 3.03, "PBEsol": 3.19, "RPBE": 2.76}, {"member": "Pt (fcc)"}]}, {"quantity": "segregation energy of the lowest state, in eV (negative where it's bound)", "methods_and_checks": [{"for": ["Al (fcc)"], "about": "r²SCAN forms and saddles in the DFT code, from a learned potential's search, with the other methods as single points on those structures, scaled to their own lattices. They're at 0 K, with one defect in a small periodic cell. Each activation energy counts from the lowest state in its own cell, so a boundary that binds the mover can have a higher one than the crystal and still carry more. H, B, C, N and O were made to travel only as interstitials. This sort missed its lab check, of activation energies in metals. Differences between guests in one metal were off by 0.41 eV, or 148% of their measured size. Differences between metals' self-diffusion were off by 0.50 eV, or 54% of their measured size. Most guests' measurements are of the triple product, which includes segregation, and were compared with the route's top over the guest in the perfect crystal. The median of three of our higher-energy boundaries stood for a polycrystal. Each was taken in its easiest direction, though a real polycrystal needs the harder ones too. The perfect crystal's energy, from which a segregation energy counts, is corrected to a cell of 256 sites, by r²SCAN's change there, in every method. Ti in Al still feels its images in these cells. "}, {"for": ["Cu (fcc)", "Mo (bcc)", "Rh (fcc)", "Ir (fcc)"], "about": "r²SCAN forms and saddles in the DFT code, from a learned potential's search, with the other methods as single points on those structures, scaled to their own lattices. They're at 0 K, with one defect in a small periodic cell. Each activation energy counts from the lowest state in its own cell, so a boundary that binds the mover can have a higher one than the crystal and still carry more. H, B, C, N and O were made to travel only as interstitials. This sort missed its lab check, of activation energies in metals. Differences between guests in one metal were off by 0.41 eV, or 148% of their measured size. Differences between metals' self-diffusion were off by 0.50 eV, or 54% of their measured size. Most guests' measurements are of the triple product, which includes segregation, and were compared with the route's top over the guest in the perfect crystal. The median of three of our higher-energy boundaries stood for a polycrystal. Each was taken in its easiest direction, though a real polycrystal needs the harder ones too."}, {"for": ["Pt (fcc)"], "about": "Each activation energy counts from the lowest state in its own cell, so a boundary that binds the mover can have a higher one than the crystal and still carry more. H, B, C, N and O were made to travel only as interstitials. This sort missed its lab check, of activation energies in metals. Differences between guests in one metal were off by 0.41 eV, or 148% of their measured size. Differences between metals' self-diffusion were off by 0.50 eV, or 54% of their measured size. Most guests' measurements are of the triple product, which includes segregation, and were compared with the route's top over the guest in the perfect crystal. The median of three of our higher-energy boundaries stood for a polycrystal. Each was taken in its easiest direction, though a real polycrystal needs the harder ones too."}], "members": [{"member": "Al (fcc)", "r²SCAN": 0.0, "PBEsol": 0.09, "RPBE": 0.08}, {"member": "Cu (fcc)", "r²SCAN": -0.22, "PBEsol": -0.24, "RPBE": -0.16}, {"member": "Mo (bcc)", "r²SCAN": -0.28, "PBEsol": -0.21, "RPBE": -0.26}, {"member": "Rh (fcc)", "r²SCAN": -0.18, "PBEsol": -0.18, "RPBE": -0.16}, {"member": "Ir (fcc)", "r²SCAN": -0.23, "PBEsol": -0.21, "RPBE": -0.2}, {"member": "Pt (fcc)"}]}, {"quantity": "activation energy in the easiest direction less the perfect crystal's, in eV", "methods_and_checks": [{"for": ["Al (fcc)", "Cu (fcc)", "Mo (bcc)", "Rh (fcc)", "Ir (fcc)"], "about": "r²SCAN forms and saddles in the DFT code, from a learned potential's search, with the other methods as single points on those structures, scaled to their own lattices. They're at 0 K, with one defect in a small periodic cell. Each activation energy counts from the lowest state in its own cell, so a boundary that binds the mover can have a higher one than the crystal and still carry more. H, B, C, N and O were made to travel only as interstitials. This sort missed its lab check, of activation energies in metals. Differences between guests in one metal were off by 0.41 eV, or 148% of their measured size. Differences between metals' self-diffusion were off by 0.50 eV, or 54% of their measured size. Most guests' measurements are of the triple product, which includes segregation, and were compared with the route's top over the guest in the perfect crystal. The median of three of our higher-energy boundaries stood for a polycrystal. Each was taken in its easiest direction, though a real polycrystal needs the harder ones too."}, {"for": ["Pt (fcc)"], "about": "Each activation energy counts from the lowest state in its own cell, so a boundary that binds the mover can have a higher one than the crystal and still carry more. H, B, C, N and O were made to travel only as interstitials. This sort missed its lab check, of activation energies in metals. Differences between guests in one metal were off by 0.41 eV, or 148% of their measured size. Differences between metals' self-diffusion were off by 0.50 eV, or 54% of their measured size. Most guests' measurements are of the triple product, which includes segregation, and were compared with the route's top over the guest in the perfect crystal. The median of three of our higher-energy boundaries stood for a polycrystal. Each was taken in its easiest direction, though a real polycrystal needs the harder ones too."}], "members": [{"member": "Al (fcc)", "r²SCAN": -0.77, "PBEsol": -1.02, "RPBE": -0.88}, {"member": "Cu (fcc)", "r²SCAN": -0.83, "PBEsol": -0.88, "RPBE": -0.69}, {"member": "Mo (bcc)", "r²SCAN": -2.36, "PBEsol": -2.35, "RPBE": -2.13}, {"member": "Rh (fcc)", "r²SCAN": -1.45, "PBEsol": -1.7, "RPBE": -1.41}, {"member": "Ir (fcc)", "r²SCAN": -1.4, "PBEsol": -1.61, "RPBE": -1.39}, {"member": "Pt (fcc)"}]}, {"quantity": "activation energy of that mover's dilute flux in the easiest direction less the perfect crystal's, in eV (with the segregation energy counted)", "methods_and_checks": [{"for": ["Al (fcc)"], "about": "r²SCAN forms and saddles in the DFT code, from a learned potential's search, with the other methods as single points on those structures, scaled to their own lattices. They're at 0 K, with one defect in a small periodic cell. Each activation energy counts from the lowest state in its own cell, so a boundary that binds the mover can have a higher one than the crystal and still carry more. H, B, C, N and O were made to travel only as interstitials. This sort missed its lab check, of activation energies in metals. Differences between guests in one metal were off by 0.41 eV, or 148% of their measured size. Differences between metals' self-diffusion were off by 0.50 eV, or 54% of their measured size. Most guests' measurements are of the triple product, which includes segregation, and were compared with the route's top over the guest in the perfect crystal. The median of three of our higher-energy boundaries stood for a polycrystal. Each was taken in its easiest direction, though a real polycrystal needs the harder ones too. The perfect crystal's energy, from which a segregation energy counts, is corrected to a cell of 256 sites, by r²SCAN's change there, in every method. Ti in Al still feels its images in these cells. "}, {"for": ["Cu (fcc)", "Mo (bcc)", "Rh (fcc)", "Ir (fcc)"], "about": "r²SCAN forms and saddles in the DFT code, from a learned potential's search, with the other methods as single points on those structures, scaled to their own lattices. They're at 0 K, with one defect in a small periodic cell. Each activation energy counts from the lowest state in its own cell, so a boundary that binds the mover can have a higher one than the crystal and still carry more. H, B, C, N and O were made to travel only as interstitials. This sort missed its lab check, of activation energies in metals. Differences between guests in one metal were off by 0.41 eV, or 148% of their measured size. Differences between metals' self-diffusion were off by 0.50 eV, or 54% of their measured size. Most guests' measurements are of the triple product, which includes segregation, and were compared with the route's top over the guest in the perfect crystal. The median of three of our higher-energy boundaries stood for a polycrystal. Each was taken in its easiest direction, though a real polycrystal needs the harder ones too."}, {"for": ["Pt (fcc)"], "about": "Each activation energy counts from the lowest state in its own cell, so a boundary that binds the mover can have a higher one than the crystal and still carry more. H, B, C, N and O were made to travel only as interstitials. This sort missed its lab check, of activation energies in metals. Differences between guests in one metal were off by 0.41 eV, or 148% of their measured size. Differences between metals' self-diffusion were off by 0.50 eV, or 54% of their measured size. Most guests' measurements are of the triple product, which includes segregation, and were compared with the route's top over the guest in the perfect crystal. The median of three of our higher-energy boundaries stood for a polycrystal. Each was taken in its easiest direction, though a real polycrystal needs the harder ones too."}], "members": [{"member": "Al (fcc)", "r²SCAN": -0.77, "PBEsol": -0.93, "RPBE": -0.8}, {"member": "Cu (fcc)", "r²SCAN": -1.06, "PBEsol": -1.12, "RPBE": -0.84}, {"member": "Mo (bcc)", "r²SCAN": -2.64, "PBEsol": -2.56, "RPBE": -2.4}, {"member": "Rh (fcc)", "r²SCAN": -1.63, "PBEsol": -1.88, "RPBE": -1.57}, {"member": "Ir (fcc)", "r²SCAN": -1.63, "PBEsol": -1.82, "RPBE": -1.6}, {"member": "Pt (fcc)"}]}]}